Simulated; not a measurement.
{"material": "R-3m PtCoO₂(0001) on R3m InGaZnO₄(11-20)", "family": "metals on semiconductors and insulators", "design": {"substrate": "InGaZnO4", "film": "PtCoO2", "fit": 1}, "method": "One abrupt interface between two stoichiometric slabs in vacuum, at 0 K, with the film strained to the substrate. Indices are on the axes of each space group's standard setting. Each crystal was relaxed beforehand in r²SCAN+rVV10 in VASP. The learned potential PET-MAD ranked its faces and endings, and with D3 chose the arrangement, and but for magnetic metals and some other magnets set the film's thinning and inner displacements and each slab's far face, which DFT holds as they are. r²SCAN+rVV10 in our DFT code (PAW, 480 eV, dipole correction) relaxed up to 6 Å on each side of the interface, and the same atoms of each slab alone, for up to three pairs of endings. The values are those of the pair with the highest work of separation less the cost of its two cuts, which is the potential's less what the bare slabs gain in DFT. Band edges are those of the unstrained bulk crystals in HSE06, plus any spin–orbit shift from r²SCAN in VASP, lined up by the atoms' potentials in each slab's middle, and followed to the interface along any field there.", "check_against_measurements": {"summary": "The barriers were compared with published measurements on 249 pairs, whatever face was measured and with a pair's two barriers related by its measured gap, and were 0.45 eV off for electrons and 0.53 for holes (root mean square), with the largest misses on wide gaps. Their differences between two substrates under one metal beat predicting none, though for electrons only narrowly without the gaps of over 5 eV, but those between two metals on one substrate didn't: they were 0.44 eV off against 0.38, though 70% of those measured at 0.2 eV or more had the right sign. The works were compared with those of 62 pairs, mostly from liquid drops on ceramics or glass and then raised by 28% (the median by which the solid metals' calculated surface energies exceed their liquids' measured surface tensions), and were 0.76 J/m² too high on average, most of all on nitrides, SiC and diamond, and their differences were worse than predicting none (1.04 against 0.54 J/m²). The dipole is unchecked. Where two metals' barriers were calculated to differ by 0.65 eV or more, the measured difference was typically a third of that, so a ranking of metals is the calculation's, and may not hold in real contacts. The 25 electron barriers that were calculated at 0.6 eV or less, with 1.5 eV or more for holes, were 0.5 eV too low on average. About a fifth of the library was added after this comparison: most of its magnets, ordered alloys and semimetals, every crystal of over 24 atoms, and those with Pr, Nd or a noble gas. Eleven electron barriers with those metals, seven of them Cr's, were then 0.77 eV off, or 0.43 without Cr on BN, which was 2.2 eV too low. Three more were stopped unfinished.", "properties": {"electron barrier": {"bar": "missed, with an error in a change of substrate of 0.63 eV, against a bar of 0.40 and 1.31 for predicting no change", "least_change_taken_as_resolved": "0.65 eV"}, "hole barrier": {"bar": "missed, with an error in a change of substrate of 0.80 eV, against a bar of 0.40 and 1.71 for predicting no change", "least_change_taken_as_resolved": "0.8 eV"}}, "failed": {"a barrier's change between two metals on one substrate": "an error of 0.44 eV, against a bar of 0.40 and 0.38 for predicting no change", "work of separation": "an error in a change of 1.04 J/m², against a bar of 0.45 and 0.54 for predicting no change"}}, "known_limit": "Against measurements of liquid metals on crystals with a gap, this method's works of separation did worse than predicting no change. They are those of ideal, clean faces, and can be many times the measured ones, above all on diamond, SiC and nitrides. Our DFT code often warns that a k-mesh, which is shifted off Γ, lacks the crystal's symmetry. For 107 bulk crystals with that warning, the HSE06 gaps were within 0.1 eV of VASP's. Its effect on the slabs is untested.", "warnings": ["InGaZnO₄ is a small ordered cell, which stands for a crystal whose mixed atoms are usually disordered. Its gap and band edges may differ from a random one's by a few tenths of an eV.", "Nothing tests how far the two crystals would react in time, or whether this interface could be grown. Other faces, endings or oxygen contents can give very different values."], "substrate": {"formula": "InGaZnO4", "space_group": "R3m", "lattice_lengths_A": [3.31, 3.31, 25.721], "face": "(11-20)", "cells_in_the_ending": 1, "outer_planes_before_relaxing": "InGaZnO₄, InGaZnO₄ at 1.7 Å", "on_the_relaxed_bare_face": "each element's outermost atom lies at a depth of 0.0 Å for O, 0.3 Å for In, 0.3 Å for Ga and 0.4 Å for Zn", "hse06_gap_eV": 2.99, "r2scan_rvv10_gap_without_spin_orbit_coupling_eV": 1.71, "spin_orbit_coupling_included": true, "bare_ionisation_energy_eV": 7.15, "bare_electron_affinity_eV": 4.16}, "film": {"formula": "PtCoO2", "space_group": "R-3m", "lattice_lengths_A": [2.815, 2.815, 17.819], "face": "(0001)", "cells_in_the_ending": 1, "outer_planes_before_relaxing": "Pt, O at 2.0 Å, Co at 3.0 Å", "on_the_relaxed_bare_face": "each element's outermost atom lies at a depth of 0.0 Å for Pt, 2.0 Å for O and 3.0 Å for Co", "note": "The lattice lengths are the unstrained crystal's, and the bare levels the strained film's.", "bare_work_function_eV": 5.16}, "fit": "14 cells of PtCoO₂(0001) on 2 of InGaZnO₄(11-20), with [2-1-10] along [1-100], in 98.3 Å² and 266 atoms; the film is strained by +2.7% and −0.4% in the plane and −0.2% along its normal", "values": {"electron_barrier_eV": 0.42, "hole_barrier_eV": 2.56, "work_of_separation_J_per_m2": 3.08, "shortest_distance_across_A": 2.03, "interface_dipole_eV": 0.57}, "standard_errors": {}, "definitions": {"electron_barrier_eV": "The substrate's conduction edge less the Fermi level.", "hole_barrier_eV": "The Fermi level less the substrate's valence edge.", "work_of_separation_J_per_m2": "The energy to part the interface into two relaxed slabs, with the film still strained.", "shortest_distance_across_A": "The shortest distance between an atom of the substrate and one of the film.", "interface_dipole_eV": "How far joining raises the film's levels against the substrate's, from where a common vacuum level puts them."}, "search": ["the learned potential PET-MAD, with D3's dispersion, relaxed 32 placings of 2 pairs of endings, and has a work of separation of 2.93 J/m² for this one", "InGaZnO₄ ends, before relaxing and in one cell of its face, in InGaZnO₄, InGaZnO₄ at 1.7 Å", "PtCoO₂ ends, before relaxing and in one cell of its face, in Pt, O at 2.0 Å, Co at 3.0 Å"], "other_endings": [], "bonding": "shortest distance across 2.03 Å (Pt–O, the film's atom first); contacts within 1.17 times their covalent radii and 0.7 Å of both atoms' shortest: Pt–O 8.1 per nm² at 2.03–2.17 Å, Pt–Ga 4.1 per nm² at 2.35–2.82 Å, Pt–Zn 3.1 per nm² at 2.53–2.80 Å, Pt–In 3.1 per nm² at 2.55–2.68 Å", "structure": {"cell_A": [[5.733, 0.0, 0.0], [-1.911, 17.147, 0.0], [0.0, 0.0, 43.2]], "symbols": "Zn In Ga O O O O Zn In Ga O O O O Zn In Ga O O O O Zn In Ga O O O O Zn In Ga O O O O Zn In Ga O O O O Zn In Ga O O O O Zn In Ga O O O O Zn In Ga O O O O Zn In Ga O O O O Zn In Ga O O O O Zn In Ga O O O O Zn In Ga O O O O Zn In Ga O O O O Zn In Ga O O O O Zn In Ga O O O O Zn In Ga O O O O Zn In Ga O O O O Zn In Ga O O O O Zn In Ga O O O O Zn In Ga O O O O Zn In Ga O O O O O Co O Pt O Co O Pt O Co O Pt O Co O Pt O Co O Pt O Co O Pt O Co O Pt O Co O Pt O Co O Pt O Co O Pt O Co O Pt O Co O Pt O Co O Pt O Co O Pt O Co O Pt O Co O Pt O Co O Pt O Co O Pt O Co O Pt O Co O Pt O Co O Pt O Co O Pt O Co O Pt O Co O Pt O Co O Pt O Co O Pt O Co O Pt O Co O Pt", "substrate_atoms": 154, "positions_from_the_learned_potential_A": [[0.37, 0.28, 7.73], [1.93, 3.44, 7.62], [3.63, 6.02, 7.63], [1.78, 5.73, 7.51], [3.84, 7.83, 7.39], [3.89, 4.18, 7.36], [0.31, 2.14, 7.47], [1.01, 17.14, 9.01], [4.8, 3.05, 9.03], [0.92, 6.09, 9.11], [4.77, 6.1, 9.18], [1.03, 8.07, 9.0], [0.88, 4.14, 9.35], [2.91, 2.0, 9.03], [-1.89, 17.13, 10.78], [1.91, 2.96, 10.79], [3.82, 6.05, 10.79], [1.92, 6.18, 10.77], [3.87, 8.07, 10.73], [3.79, 4.1, 10.76], [-0.02, 1.94, 10.76], [2.87, 0.01, 12.42], [4.78, 3.03, 12.42], [0.96, 6.06, 12.42], [4.78, 6.07, 12.42], [0.96, 8.02, 12.42], [0.96, 4.11, 12.42], [2.87, 1.97, 12.42], [-0.0, 0.01, 14.07], [1.91, 3.03, 14.07], [3.82, 6.06, 14.07], [1.91, 6.07, 14.07], [3.82, 8.02, 14.07], [3.82, 4.11, 14.07], [0.0, 1.97, 14.07], [2.87, 0.01, 15.73], [4.78, 3.03, 15.73], [0.96, 6.06, 15.73], [4.78, 6.07, 15.73], [0.96, 8.02, 15.73], [0.96, 4.11, 15.73], [2.87, 1.97, 15.73], [-0.0, 0.01, 17.38], [1.91, 3.03, 17.38], [3.82, 6.06, 17.38], [1.91, 6.07, 17.38], [3.82, 8.02, 17.38], [3.82, 4.11, 17.38], [0.0, 1.97, 17.38], [2.87, 0.01, 19.04], [4.78, 3.03, 19.04], [0.96, 6.06, 19.04], [4.78, 6.07, 19.04], [0.96, 8.02, 19.04], [0.96, 4.11, 19.04], [2.87, 1.97, 19.04], [5.72, 0.02, 20.68], [1.95, 3.07, 20.67], [3.86, 6.05, 20.68], [1.97, 6.02, 20.66], [3.84, 8.03, 20.69], [3.88, 4.1, 20.74], [0.04, 2.0, 20.75], [2.83, 0.02, 22.37], [4.85, 3.08, 22.42], [1.09, 6.08, 22.35], [4.91, 6.15, 22.27], [1.03, 8.01, 22.2], [1.04, 4.16, 22.39], [2.94, 1.99, 22.32], [3.68, 17.08, 23.89], [2.02, 3.04, 23.91], [4.2, 6.23, 24.0], [2.27, 6.4, 23.91], [4.1, 8.44, 24.0], [3.98, 4.25, 24.04], [0.06, 1.92, 23.99], [2.28, 8.85, 7.73], [3.85, 12.01, 7.62], [-0.19, 14.59, 7.63], [3.69, 14.31, 7.51], [0.01, 16.41, 7.39], [0.07, 12.75, 7.36], [2.22, 10.71, 7.47], [-0.9, 8.57, 9.01], [0.98, 11.62, 9.03], [2.83, 14.66, 9.11], [0.95, 14.67, 9.18], [2.94, 16.64, 9.0], [2.79, 12.71, 9.35], [-0.91, 10.57, 9.03], [1.93, 8.55, 10.78], [3.82, 11.54, 10.79], [-0.01, 14.63, 10.79], [3.83, 14.75, 10.77], [0.05, 16.65, 10.73], [-0.03, 12.67, 10.76], [1.89, 10.51, 10.76], [-0.96, 8.58, 12.42], [0.96, 11.61, 12.42], [2.87, 14.63, 12.42], [0.96, 14.65, 12.42], [2.87, 16.6, 12.42], [2.87, 12.68, 12.42], [-0.96, 10.55, 12.42], [1.91, 8.58, 14.07], [3.82, 11.61, 14.07], [0.0, 14.63, 14.07], [3.82, 14.65, 14.07], [0.0, 16.6, 14.07], [0.0, 12.68, 14.07], [1.91, 10.55, 14.07], [-0.96, 8.58, 15.73], [0.96, 11.61, 15.73], [2.87, 14.63, 15.73], [0.96, 14.65, 15.73], [2.87, 16.6, 15.73], [2.87, 12.68, 15.73], [-0.96, 10.55, 15.73], [1.91, 8.58, 17.38], [3.82, 11.61, 17.38], [-0.0, 14.63, 17.38], [3.82, 14.65, 17.38], [0.0, 16.6, 17.38], [-0.0, 12.68, 17.38], [1.91, 10.55, 17.38], [-0.96, 8.58, 19.04], [0.96, 11.61, 19.04], [2.87, 14.63, 19.04], [0.96, 14.65, 19.04], [2.87, 16.6, 19.04], [2.87, 12.68, 19.04], [-0.96, 10.55, 19.04], [1.98, 8.62, 20.59], [3.79, 11.65, 20.65], [-0.03, 14.62, 20.67], [3.79, 14.59, 20.72], [-0.02, 16.6, 20.71], [-0.01, 12.67, 20.69], [1.89, 10.56, 20.7], [-0.8, 8.63, 22.22], [0.88, 11.57, 22.38], [2.81, 14.56, 22.39], [0.91, 14.59, 22.32], [2.78, 16.54, 22.28], [2.77, 12.61, 22.36], [-1.02, 10.56, 22.26], [2.13, 8.42, 23.75], [3.69, 11.39, 23.9], [0.01, 14.55, 23.96], [3.83, 14.61, 23.99], [-0.11, 16.59, 24.0], [-0.12, 12.52, 24.04], [1.65, 10.26, 23.98], [-0.08, 5.28, 35.84], [-0.13, 6.92, 34.98], [-0.18, 8.56, 33.99], [-0.19, 8.55, 32.02], [-0.2, 8.56, 29.99], [-0.12, 5.3, 29.09], [-0.16, 6.92, 28.14], [-0.32, 6.65, 26.02], [4.16, 7.73, 35.84], [4.1, 9.37, 34.98], [4.05, 11.01, 33.99], [4.04, 11.0, 32.02], [4.05, 10.99, 30.0], [4.12, 7.74, 29.03], [4.09, 9.37, 28.02], [4.15, 9.05, 25.98], [0.06, 0.38, 35.84], [0.01, 2.02, 34.98], [-0.05, 3.66, 33.99], [-0.05, 3.65, 32.02], [-0.06, 3.65, 30.03], [0.02, 0.39, 29.07], [-0.04, 2.02, 28.1], [-0.05, 1.98, 26.05], [4.29, 2.83, 35.84], [4.24, 4.47, 34.98], [4.18, 6.11, 33.99], [4.18, 6.1, 32.02], [4.16, 6.12, 30.01], [4.25, 2.84, 29.09], [4.19, 4.45, 28.11], [4.13, 4.29, 26.09], [2.79, 5.28, 35.84], [2.74, 6.92, 34.98], [2.68, 8.56, 33.99], [2.68, 8.55, 32.02], [2.68, 8.56, 29.98], [2.74, 5.29, 29.07], [2.65, 6.91, 28.06], [2.43, 6.74, 26.05], [1.29, 7.73, 35.84], [1.24, 9.37, 34.98], [1.18, 11.01, 33.99], [1.17, 11.0, 32.02], [1.17, 10.98, 30.01], [1.25, 7.75, 29.03], [1.2, 9.4, 28.02], [1.31, 9.73, 25.99], [4.02, 12.63, 35.84], [3.97, 14.26, 34.98], [3.91, 15.9, 33.99], [3.9, 15.9, 32.02], [3.92, 15.91, 30.02], [3.99, 12.64, 29.07], [3.91, 14.3, 28.09], [3.82, 14.42, 26.06], [2.52, 15.08, 35.84], [2.47, 16.71, 34.98], [4.32, 1.21, 33.99], [4.31, 1.2, 32.02], [4.32, 1.2, 30.03], [2.48, 15.1, 29.1], [2.41, 16.73, 28.19], [2.45, 16.77, 26.05], [2.93, 0.38, 35.84], [2.88, 2.02, 34.98], [2.82, 3.66, 33.99], [2.81, 3.65, 32.02], [2.81, 3.66, 30.03], [2.89, 0.39, 29.1], [2.84, 2.01, 28.21], [2.84, 1.97, 26.11], [1.43, 2.83, 35.84], [1.37, 4.47, 34.98], [1.32, 6.11, 33.99], [1.31, 6.1, 32.02], [1.31, 6.12, 30.02], [1.38, 2.84, 29.09], [1.31, 4.48, 28.2], [1.25, 4.35, 26.09], [2.65, 10.18, 35.84], [2.6, 11.81, 34.98], [2.55, 13.45, 33.99], [2.54, 13.45, 32.02], [2.55, 13.45, 30.04], [2.62, 10.19, 29.03], [2.55, 11.86, 28.2], [2.7, 12.02, 26.14], [1.15, 12.63, 35.84], [1.1, 14.26, 34.98], [1.04, 15.9, 33.99], [1.04, 15.9, 32.02], [1.03, 15.89, 30.04], [1.12, 12.64, 29.1], [1.09, 14.28, 28.21], [1.08, 14.44, 26.08], [-0.35, 15.08, 35.84], [-0.4, 16.71, 34.98], [1.45, 1.21, 33.99], [1.45, 1.2, 32.02], [1.44, 1.2, 30.03], [-0.38, 15.09, 29.07], [-0.43, 16.74, 28.1], [-0.3, 16.75, 26.06], [-0.21, 10.18, 35.84], [-0.26, 11.81, 34.98], [-0.32, 13.45, 33.99], [-0.33, 13.45, 32.02], [-0.34, 13.46, 30.02], [-0.24, 10.19, 29.01], [-0.29, 11.85, 28.08], [-0.18, 12.08, 26.06]], "relaxed_positions_A": [[0.37, 0.28, 7.73], [1.93, 3.44, 7.62], [3.63, 6.02, 7.63], [1.78, 5.73, 7.51], [3.84, 7.83, 7.39], [3.89, 4.18, 7.36], [0.31, 2.14, 7.47], [1.01, 17.14, 9.01], [4.8, 3.05, 9.03], [0.92, 6.09, 9.11], [4.77, 6.1, 9.18], [1.03, 8.07, 9.0], [0.88, 4.14, 9.35], [2.91, 2.0, 9.03], [-1.89, 17.13, 10.78], [1.91, 2.96, 10.79], [3.82, 6.05, 10.79], [1.92, 6.18, 10.77], [3.87, 8.07, 10.73], [3.79, 4.1, 10.76], [-0.02, 1.94, 10.76], [2.87, 0.01, 12.42], [4.78, 3.03, 12.42], [0.96, 6.06, 12.42], [4.78, 6.07, 12.42], [0.96, 8.02, 12.42], [0.96, 4.11, 12.42], [2.87, 1.97, 12.42], [0.0, 0.01, 14.07], [1.91, 3.03, 14.07], [3.82, 6.06, 14.07], [1.91, 6.07, 14.07], [3.82, 8.02, 14.07], [3.82, 4.11, 14.07], [0.0, 1.97, 14.07], [2.87, 0.01, 15.73], [4.78, 3.03, 15.73], [0.96, 6.06, 15.73], [4.78, 6.07, 15.73], [0.96, 8.02, 15.73], [0.96, 4.11, 15.73], [2.87, 1.97, 15.73], [0.0, 0.01, 17.38], [1.91, 3.03, 17.38], [3.82, 6.06, 17.38], [1.91, 6.07, 17.38], [3.82, 8.02, 17.38], [3.82, 4.11, 17.38], [0.0, 1.97, 17.38], [2.87, 0.01, 19.04], [4.78, 3.03, 19.04], [0.96, 6.06, 19.04], [4.78, 6.07, 19.04], [0.96, 8.02, 19.04], [0.96, 4.11, 19.04], [2.87, 1.97, 19.04], [5.72, 0.01, 20.7], [1.95, 3.08, 20.68], [3.87, 6.06, 20.69], [1.97, 6.0, 20.65], [3.84, 8.02, 20.7], [3.89, 4.1, 20.75], [0.05, 1.99, 20.73], [2.83, 0.0, 22.39], [4.85, 3.01, 22.41], [1.12, 6.08, 22.36], [4.93, 6.17, 22.25], [1.05, 8.0, 22.23], [1.05, 4.16, 22.41], [2.93, 1.97, 22.29], [3.69, 17.02, 23.9], [1.99, 2.99, 23.91], [4.28, 6.06, 23.99], [2.4, 6.45, 23.89], [4.01, 8.95, 24.02], [3.99, 4.18, 24.02], [0.04, 1.85, 23.98], [2.28, 8.85, 7.73], [3.85, 12.01, 7.62], [-0.19, 14.59, 7.63], [3.69, 14.31, 7.51], [0.01, 16.41, 7.39], [0.07, 12.75, 7.36], [2.22, 10.71, 7.47], [-0.9, 8.57, 9.01], [0.98, 11.62, 9.03], [2.83, 14.66, 9.11], [0.95, 14.67, 9.18], [2.94, 16.64, 9.0], [2.79, 12.71, 9.35], [-0.91, 10.57, 9.03], [1.93, 8.55, 10.78], [3.82, 11.54, 10.79], [-0.01, 14.63, 10.79], [3.83, 14.75, 10.77], [0.05, 16.65, 10.73], [-0.03, 12.67, 10.76], [1.89, 10.51, 10.76], [-0.96, 8.58, 12.42], [0.96, 11.61, 12.42], [2.87, 14.63, 12.42], [0.96, 14.65, 12.42], [2.87, 16.6, 12.42], [2.87, 12.68, 12.42], [-0.96, 10.55, 12.42], [1.91, 8.58, 14.07], [3.82, 11.61, 14.07], [0.0, 14.63, 14.07], [3.82, 14.65, 14.07], [0.0, 16.6, 14.07], [0.0, 12.68, 14.07], [1.91, 10.55, 14.07], [-0.96, 8.58, 15.73], [0.96, 11.61, 15.73], [2.87, 14.63, 15.73], [0.96, 14.65, 15.73], [2.87, 16.6, 15.73], [2.87, 12.68, 15.73], [-0.96, 10.55, 15.73], [1.91, 8.58, 17.38], [3.82, 11.61, 17.38], [0.0, 14.63, 17.38], [3.82, 14.65, 17.38], [0.0, 16.6, 17.38], [0.0, 12.68, 17.38], [1.91, 10.55, 17.38], [-0.96, 8.58, 19.04], [0.96, 11.61, 19.04], [2.87, 14.63, 19.04], [0.96, 14.65, 19.04], [2.87, 16.6, 19.04], [2.87, 12.68, 19.04], [-0.96, 10.55, 19.04], [1.98, 8.64, 20.61], [3.8, 11.66, 20.65], [-0.03, 14.62, 20.68], [3.78, 14.58, 20.73], [-0.02, 16.58, 20.71], [-0.0, 12.69, 20.67], [1.9, 10.57, 20.7], [-0.8, 8.6, 22.27], [0.88, 11.59, 22.38], [2.82, 14.52, 22.41], [0.91, 14.56, 22.32], [2.78, 16.51, 22.27], [2.8, 12.57, 22.4], [-0.95, 10.54, 22.12], [2.11, 8.44, 23.8], [3.71, 11.19, 23.87], [0.03, 14.52, 23.96], [3.85, 14.64, 23.99], [-0.11, 16.59, 24.0], [-0.22, 12.47, 24.02], [1.55, 10.26, 24.02], [-0.08, 5.28, 35.84], [-0.13, 6.92, 34.98], [-0.19, 8.56, 33.99], [-0.2, 8.55, 32.02], [-0.21, 8.56, 30.0], [-0.13, 5.3, 29.07], [-0.17, 6.92, 28.12], [-0.37, 6.72, 25.99], [4.15, 7.73, 35.84], [4.1, 9.37, 34.98], [4.04, 11.01, 33.99], [4.03, 11.0, 32.02], [4.04, 10.99, 30.01], [4.11, 7.74, 29.03], [4.07, 9.37, 28.05], [4.11, 9.17, 26.04], [0.05, 0.38, 35.84], [0.0, 2.02, 34.98], [-0.06, 3.66, 33.99], [-0.06, 3.66, 32.02], [-0.07, 3.66, 30.03], [0.02, 0.39, 29.07], [-0.05, 2.02, 28.09], [-0.04, 1.96, 26.05], [4.29, 2.83, 35.84], [4.23, 4.47, 34.98], [4.18, 6.11, 33.99], [4.17, 6.1, 32.02], [4.15, 6.12, 30.01], [4.25, 2.84, 29.08], [4.18, 4.45, 28.1], [4.14, 4.28, 26.09], [2.78, 5.28, 35.84], [2.73, 6.92, 34.98], [2.67, 8.56, 33.99], [2.67, 8.55, 32.02], [2.67, 8.55, 29.99], [2.73, 5.29, 29.05], [2.64, 6.92, 28.04], [2.46, 6.77, 26.03], [1.28, 7.73, 35.84], [1.23, 9.37, 34.98], [1.17, 11.01, 33.99], [1.17, 11.0, 32.02], [1.16, 10.98, 30.01], [1.23, 7.75, 29.03], [1.18, 9.4, 28.03], [1.25, 9.72, 26.01], [4.01, 12.63, 35.84], [3.96, 14.27, 34.98], [3.9, 15.91, 33.99], [3.9, 15.9, 32.02], [3.92, 15.91, 30.02], [3.98, 12.64, 29.06], [3.91, 14.3, 28.08], [3.83, 14.41, 26.06], [2.51, 15.08, 35.84], [2.46, 16.72, 34.98], [4.31, 1.21, 33.99], [4.31, 1.21, 32.02], [4.32, 1.2, 30.04], [2.48, 15.09, 29.1], [2.42, 16.73, 28.18], [2.4, 16.77, 26.06], [2.92, 0.38, 35.84], [2.87, 2.02, 34.98], [2.81, 3.66, 33.99], [2.81, 3.66, 32.02], [2.8, 3.66, 30.03], [2.89, 0.39, 29.11], [2.84, 2.0, 28.21], [2.8, 1.99, 26.12], [1.42, 2.83, 35.84], [1.37, 4.47, 34.98], [1.31, 6.11, 33.99], [1.3, 6.1, 32.02], [1.3, 6.12, 30.02], [1.38, 2.84, 29.09], [1.3, 4.48, 28.17], [1.24, 4.38, 26.08], [2.65, 10.18, 35.84], [2.6, 11.82, 34.98], [2.54, 13.46, 33.99], [2.53, 13.45, 32.02], [2.55, 13.44, 30.04], [2.61, 10.19, 29.04], [2.55, 11.85, 28.18], [2.63, 12.01, 26.09], [1.15, 12.63, 35.84], [1.09, 14.27, 34.98], [1.04, 15.91, 33.99], [1.03, 15.9, 32.02], [1.03, 15.89, 30.04], [1.11, 12.64, 29.1], [1.08, 14.27, 28.2], [1.06, 14.4, 26.07], [-0.36, 15.08, 35.84], [-0.41, 16.72, 34.98], [1.45, 1.21, 33.99], [1.44, 1.21, 32.02], [1.43, 1.2, 30.03], [-0.38, 15.09, 29.07], [-0.43, 16.74, 28.09], [-0.3, 16.73, 26.06], [-0.22, 10.18, 35.84], [-0.27, 11.82, 34.98], [-0.33, 13.46, 33.99], [-0.33, 13.45, 32.02], [-0.34, 13.46, 30.03], [-0.25, 10.19, 29.02], [-0.3, 11.85, 28.07], [-0.24, 12.06, 26.05]], "largest_force_eV_per_A": 0.06}, "run_times": ["structure search with the learned potential PET-MAD and D3 (266 atoms): 495 s on 16 vCPUs (Intel Xeon).", "r²SCAN+rVV10 potentials and edges of a bulk crystal in our DFT code (7 atoms): 7 s on 16 vCPUs (AMD EPYC).", "HSE06 band edges of a bulk crystal in our DFT code (7 atoms): 10 s on 16 vCPUs (AMD EPYC).", "r²SCAN+rVV10 relaxation of a slab in our DFT code, 3 runs (112 to 266 atoms): 341 to 2,829 s each on 16 vCPUs (Intel Xeon).", "r²SCAN+rVV10 single point of a slab in our DFT code (266 atoms): 518 s on 60 vCPUs (Intel Xeon).", "r²SCAN+rVV10 single point of a slab in our DFT code, 2 runs (112 to 154 atoms): 202 to 300 s each on 16 vCPUs (Intel Xeon)."]}